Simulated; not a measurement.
{"material": "I-4 Ti₃Ge(100) on Fm-3m NaH(100)", "family": "metals on semiconductors and insulators", "design": {"substrate": "NaH", "film": "Ti3Ge", "fit": 1}, "method": "One abrupt interface between two stoichiometric slabs in vacuum, at 0 K, with the film strained to the substrate. Indices are on the axes of each space group's standard setting. Each crystal was relaxed beforehand in r²SCAN+rVV10 in VASP. The learned potential PET-MAD ranked its faces and endings, and with D3 chose the arrangement, and but for magnetic metals and some other magnets set the film's thinning and inner displacements and each slab's far face, which DFT holds as they are. r²SCAN+rVV10 in our DFT code (PAW, 480 eV, dipole correction) relaxed up to 6 Å on each side of the interface, and the same atoms of each slab alone, for up to three pairs of endings. The values are those of the pair with the highest work of separation less the cost of its two cuts, which is the potential's less what the bare slabs gain in DFT. Band edges are those of the unstrained bulk crystals in HSE06, plus any spin–orbit shift from r²SCAN in VASP, lined up by the atoms' potentials in each slab's middle, and followed to the interface along any field there.", "check_against_measurements": {"summary": "The barriers were compared with published measurements on 249 pairs, whatever face was measured and with a pair's two barriers related by its measured gap, and were 0.45 eV off for electrons and 0.53 for holes (root mean square), with the largest misses on wide gaps. Their differences between two substrates under one metal beat predicting none, though for electrons only narrowly without the gaps of over 5 eV, but those between two metals on one substrate didn't: they were 0.44 eV off against 0.38, though 70% of those measured at 0.2 eV or more had the right sign. The works were compared with those of 62 pairs, mostly from liquid drops on ceramics or glass and then raised by 28% (the median by which the solid metals' calculated surface energies exceed their liquids' measured surface tensions), and were 0.76 J/m² too high on average, most of all on nitrides, SiC and diamond, and their differences were worse than predicting none (1.04 against 0.54 J/m²). The dipole is unchecked. Where two metals' barriers were calculated to differ by 0.65 eV or more, the measured difference was typically a third of that, so a ranking of metals is the calculation's, and may not hold in real contacts. The 25 electron barriers that were calculated at 0.6 eV or less, with 1.5 eV or more for holes, were 0.5 eV too low on average. About a fifth of the library was added after this comparison: most of its magnets, ordered alloys and semimetals, every crystal of over 24 atoms, and those with Pr, Nd or a noble gas. Eleven electron barriers with those metals, seven of them Cr's, were then 0.77 eV off, or 0.43 without Cr on BN, which was 2.2 eV too low. Three more were stopped unfinished.", "properties": {"electron barrier": {"bar": "missed, with an error in a change of substrate of 0.63 eV, against a bar of 0.40 and 1.31 for predicting no change", "least_change_taken_as_resolved": "0.65 eV"}, "hole barrier": {"bar": "missed, with an error in a change of substrate of 0.80 eV, against a bar of 0.40 and 1.71 for predicting no change", "least_change_taken_as_resolved": "0.8 eV"}}, "failed": {"a barrier's change between two metals on one substrate": "an error of 0.44 eV, against a bar of 0.40 and 0.38 for predicting no change", "work of separation": "an error in a change of 1.04 J/m², against a bar of 0.45 and 0.54 for predicting no change"}}, "known_limit": "Against measurements of liquid metals on crystals with a gap, this method's works of separation did worse than predicting no change. They are those of ideal, clean faces, and can be many times the measured ones, above all on diamond, SiC and nitrides. Our DFT code often warns that a k-mesh, which is shifted off Γ, lacks the crystal's symmetry. For 107 bulk crystals with that warning, the HSE06 gaps were within 0.1 eV of VASP's. Its effect on the slabs is untested.", "warnings": ["Nothing tests how far the two crystals would react in time, or whether this interface could be grown. Other faces, endings or oxygen contents can give very different values."], "caution": "Some of these results are doubtful; see the notes after them.", "substrate": {"formula": "NaH", "space_group": "Fm-3m", "lattice_lengths_A": [4.759, 4.759, 4.759], "face": "(100)", "cells_in_the_ending": 1, "outer_planes_before_relaxing": "NaH, NaH at 2.4 Å", "on_the_relaxed_bare_face": "each element's outermost atom lies at a depth of 0.0 Å for H and 0.0 Å for Na", "hse06_gap_eV": 4.9, "r2scan_rvv10_gap_without_spin_orbit_coupling_eV": 4.4, "spin_orbit_coupling_included": false, "bare_ionisation_energy_eV": 5.02, "bare_electron_affinity_eV": 0.12}, "film": {"formula": "Ti3Ge", "space_group": "I-4", "lattice_lengths_A": [10.184, 10.184, 5.129], "face": "(100)", "cells_in_the_ending": 1, "outer_planes_before_relaxing": "Ti₂, TiGe at 0.8 Å, TiGe at 1.4 Å, Ti₂ at 2.1 Å", "on_the_relaxed_bare_face": "each element's outermost atom lies at a depth of 0.0 Å for Ti and 0.2 Å for Ge", "note": "The lattice lengths are the unstrained crystal's, and the bare levels the strained film's.", "bare_work_function_eV": 3.48}, "fit": "2 cells of Ti₃Ge(100) on 9 of NaH(100), with [001] along [011], in 101.9 Å² and 240 atoms; the film is strained by −0.9% and −1.6% in the plane and +0.9% along its normal", "values": {"electron_barrier_eV": 1.43, "hole_barrier_eV": 3.47, "work_of_separation_J_per_m2": 1.17, "shortest_distance_across_A": 1.91, "interface_dipole_eV": 1.93}, "standard_errors": {}, "definitions": {"electron_barrier_eV": "The substrate's conduction edge less the Fermi level.", "hole_barrier_eV": "The Fermi level less the substrate's valence edge.", "work_of_separation_J_per_m2": "The energy to part the interface into two relaxed slabs, with the film still strained.", "shortest_distance_across_A": "The shortest distance between an atom of the substrate and one of the film.", "interface_dipole_eV": "How far joining raises the film's levels against the substrate's, from where a common vacuum level puts them."}, "search": ["the learned potential PET-MAD, with D3's dispersion, relaxed 30 placings of 3 pairs of endings, and has a work of separation of 1.51 J/m² for this one", "NaH ends, before relaxing and in one cell of its face, in NaH, NaH at 2.4 Å", "Ti₃Ge ends, before relaxing and in one cell of its face, in Ti₂, TiGe at 0.8 Å, TiGe at 1.4 Å, Ti₂ at 2.1 Å"], "other_endings": ["in the same DFT with Ti₃Ge ending in Ti, TiGe at 0.5 Å, Ti at 0.7 Å, TiGe at 1.5 Å, which ranks 0.20 J/m² behind: electron barrier 1.27 eV, hole barrier 3.63 eV, dipole +2.13 eV and work of separation 0.97 J/m², with a bare work function of 3.52 eV for Ti₃Ge and Ti–H nearest across (its joined cell's furthest atom, of H, moved 0.93 Å)"], "bonding": "shortest distance across 1.91 Å (Ti–H, the film's atom first); contacts within 1.17 times their covalent radii and 0.7 Å of both atoms' shortest: Ti–H 10.8 per nm² at 1.91–2.07 Å, Ge–Na 7.8 per nm² at 2.87–3.30 Å, Ti–Na 2.0 per nm² at 3.36–3.46 Å", "structure": {"cell_A": [[10.095, 0.0, 0.0], [0.0, 10.095, 0.0], [0.0, 0.0, 48.0]], "symbols": "Na H Na H Na H Na H Na H Na H Na H Na H Na H Na H Na H Na H Na H Na H Na H Na H Na H Na H Na H Na H Na H Na H Na H Na H Na H Na H Na H Na H Na H Na H Na H Na H Na H Na H Na H Na H Na H Na H Na H Na H Na H Na H Na H Na H Na H Na H Na H Na H Na H Na H Na H Na H Na H Na H Na H Na H Na H Na H Na H Na H Na H Na H Na H Na H Na H Na H Na H Na H Na H Na H Na H Na H Ti Ti Ge Ti Ti Ge Ti Ti Ti Ti Ge Ti Ti Ge Ti Ti Ti Ti Ge Ti Ti Ge Ti Ti Ti Ti Ge Ti Ti Ge Ti Ti Ti Ti Ge Ti Ti Ge Ti Ti Ti Ti Ge Ti Ti Ge Ti Ti Ti Ti Ge Ti Ti Ge Ti Ti Ti Ti Ge Ti Ti Ge Ti Ti Ti Ti Ge Ti Ti Ge Ti Ti Ti Ti Ge Ti Ti Ge Ti Ti Ti Ti Ge Ti Ti Ge Ti Ti Ti Ti Ge Ti Ti Ge Ti Ti", "substrate_atoms": 144, "positions_from_the_learned_potential_A": [[1.68, 1.68, 7.28], [10.09, 0.0, 7.26], [3.38, 3.37, 9.65], [1.69, 1.69, 9.65], [1.68, 1.68, 12.02], [-0.0, 3.37, 12.02], [0.0, 0.0, 14.4], [1.68, 1.68, 14.4], [1.68, 1.68, 16.78], [3.37, -0.0, 16.78], [0.0, 0.0, 19.16], [1.68, 1.68, 19.16], [1.65, 1.6, 21.43], [0.01, 0.05, 21.5], [9.71, 9.85, 24.95], [1.88, 0.07, 25.74], [1.68, 5.05, 7.28], [10.09, 3.37, 7.26], [3.38, 6.74, 9.65], [1.69, 5.05, 9.65], [1.68, 5.05, 12.02], [-0.0, 6.73, 12.02], [-0.0, 3.37, 14.4], [1.68, 5.05, 14.4], [1.68, 5.05, 16.78], [3.37, 3.37, 16.78], [-0.0, 3.37, 19.16], [1.68, 5.05, 19.16], [1.71, 5.06, 21.5], [0.04, 3.38, 21.79], [0.19, 3.57, 24.15], [1.58, 5.48, 24.93], [1.68, 8.41, 7.28], [10.09, 6.73, 7.26], [3.38, 0.01, 9.65], [1.69, 8.42, 9.65], [1.68, 8.41, 12.02], [-0.0, 10.1, 12.02], [-0.0, 6.73, 14.4], [1.68, 8.41, 14.4], [1.68, 8.41, 16.78], [3.37, 6.73, 16.78], [-0.0, 6.73, 19.16], [1.68, 8.41, 19.16], [1.68, 8.5, 21.44], [0.04, 6.69, 21.67], [9.8, 6.88, 23.87], [1.26, 7.9, 25.51], [5.05, 1.68, 7.28], [3.36, 0.0, 7.26], [6.74, 3.37, 9.65], [5.05, 1.69, 9.65], [5.05, 1.68, 12.02], [3.37, 3.37, 12.02], [3.37, -0.0, 14.4], [5.05, 1.68, 14.4], [5.05, 1.68, 16.78], [6.73, -0.0, 16.78], [3.37, -0.0, 19.16], [5.05, 1.68, 19.16], [5.08, 1.58, 21.42], [3.3, 0.03, 21.48], [4.22, 10.01, 25.05], [5.31, 1.5, 23.59], [5.05, 5.05, 7.28], [3.36, 3.37, 7.26], [6.74, 6.74, 9.65], [5.05, 5.05, 9.65], [5.05, 5.05, 12.02], [3.37, 6.73, 12.02], [3.37, 3.37, 14.4], [5.05, 5.05, 14.4], [5.05, 5.05, 16.78], [6.73, 3.37, 16.78], [3.37, 3.37, 19.16], [5.05, 5.05, 19.16], [5.03, 5.09, 21.48], [3.36, 3.36, 21.62], [3.52, 2.71, 23.78], [4.27, 5.28, 25.02], [5.05, 8.41, 7.28], [3.36, 6.73, 7.26], [6.74, 0.01, 9.65], [5.05, 8.42, 9.65], [5.05, 8.41, 12.02], [3.37, 10.1, 12.02], [3.37, 6.73, 14.4], [5.05, 8.41, 14.4], [5.05, 8.41, 16.78], [6.73, 6.73, 16.78], [3.37, 6.73, 19.16], [5.05, 8.41, 19.16], [4.98, 8.44, 21.54], [3.27, 6.73, 21.75], [3.25, 7.1, 24.25], [5.06, 8.37, 23.74], [8.42, 1.68, 7.28], [6.73, 0.0, 7.26], [0.01, 3.37, 9.65], [8.42, 1.69, 9.65], [8.41, 1.68, 12.02], [6.73, 3.37, 12.02], [6.73, -0.0, 14.4], [8.41, 1.68, 14.4], [8.41, 1.68, 16.78], [10.1, -0.0, 16.78], [6.73, -0.0, 19.16], [8.41, 1.68, 19.16], [8.44, 1.68, 21.43], [6.81, 0.01, 21.44], [6.76, 9.97, 23.69], [6.72, 10.04, 25.85], [8.42, 5.05, 7.28], [6.73, 3.37, 7.26], [0.01, 6.74, 9.65], [8.42, 5.05, 9.65], [8.41, 5.05, 12.02], [6.73, 6.73, 12.02], [6.73, 3.37, 14.4], [8.41, 5.05, 14.4], [8.41, 5.05, 16.78], [10.1, 3.37, 16.78], [6.73, 3.37, 19.16], [8.41, 5.05, 19.16], [8.37, 5.03, 21.54], [6.74, 3.41, 21.67], [6.45, 3.36, 24.07], [8.31, 4.99, 24.31], [8.42, 8.41, 7.28], [6.73, 6.73, 7.26], [0.01, 0.01, 9.65], [8.42, 8.42, 9.65], [8.41, 8.41, 12.02], [6.73, 10.1, 12.02], [6.73, 6.73, 14.4], [8.41, 8.41, 14.4], [8.41, 8.41, 16.78], [10.1, 6.73, 16.78], [6.73, 6.73, 19.16], [8.41, 8.41, 19.16], [8.44, 8.47, 21.44], [6.74, 6.68, 21.66], [6.81, 6.99, 24.03], [8.45, 8.54, 23.63], [6.91, 5.09, 40.74], [0.51, 2.59, 40.4], [9.44, 4.98, 40.49], [8.0, 8.16, 40.08], [5.6, 7.05, 39.41], [7.01, 0.54, 39.65], [8.05, 3.09, 39.18], [9.51, 0.44, 38.79], [7.9, 6.04, 38.34], [5.72, 4.19, 38.17], [9.22, 8.19, 37.67], [6.74, 8.87, 37.59], [6.74, 1.63, 37.11], [9.23, 2.31, 36.95], [5.73, 6.33, 36.42], [7.9, 4.4, 36.18], [9.45, 10.04, 35.86], [8.06, 7.43, 35.43], [6.94, 9.92, 35.18], [5.58, 3.38, 35.08], [8.1, 2.07, 34.41], [9.46, 5.62, 34.31], [0.49, 8.11, 34.06], [6.91, 5.5, 33.64], [0.31, 1.02, 33.28], [8.26, 9.22, 33.04], [6.7, 3.11, 32.54], [9.25, 3.81, 32.46], [9.25, 6.69, 31.89], [6.7, 7.39, 31.81], [8.25, 1.28, 31.33], [0.31, 9.48, 31.04], [6.96, 4.97, 30.74], [0.48, 2.36, 30.3], [9.5, 4.87, 30.06], [8.11, 8.41, 29.91], [5.6, 7.08, 29.27], [6.95, 0.55, 29.19], [8.11, 3.04, 28.85], [9.44, 0.47, 28.4], [7.95, 6.06, 28.19], [5.8, 4.12, 27.99], [9.21, 8.19, 27.4], [6.72, 8.83, 27.36], [6.76, 1.6, 26.85], [9.24, 2.24, 26.48], [5.25, 6.06, 26.56], [8.15, 4.5, 26.24], [1.86, 5.09, 40.74], [5.56, 2.59, 40.4], [4.39, 4.98, 40.49], [2.95, 8.16, 40.08], [0.55, 7.05, 39.41], [1.97, 0.54, 39.65], [3.0, 3.09, 39.18], [4.46, 0.44, 38.79], [2.86, 6.04, 38.34], [0.67, 4.19, 38.17], [4.17, 8.19, 37.67], [1.69, 8.87, 37.59], [1.7, 1.63, 37.11], [4.19, 2.31, 36.95], [0.68, 6.33, 36.42], [2.85, 4.4, 36.18], [4.4, 10.04, 35.86], [3.01, 7.43, 35.43], [1.89, 9.92, 35.18], [0.53, 3.38, 35.08], [3.05, 2.07, 34.41], [4.42, 5.62, 34.31], [5.53, 8.11, 34.06], [1.86, 5.5, 33.64], [5.36, 1.02, 33.28], [3.22, 9.22, 33.04], [1.65, 3.11, 32.54], [4.2, 3.81, 32.46], [4.2, 6.69, 31.89], [1.65, 7.39, 31.81], [3.2, 1.27, 31.3], [5.37, 9.48, 31.06], [1.89, 4.97, 30.76], [5.54, 2.36, 30.3], [4.45, 4.84, 30.09], [3.07, 8.46, 29.94], [0.57, 7.15, 29.27], [1.87, 0.55, 29.13], [2.99, 3.06, 28.91], [4.38, 0.5, 28.44], [2.93, 6.04, 28.27], [0.63, 4.15, 27.93], [4.17, 8.21, 27.42], [1.7, 8.86, 27.2], [1.72, 1.68, 26.79], [4.25, 2.4, 26.64], [0.72, 6.34, 26.52], [2.81, 4.45, 26.17]], "relaxed_positions_A": [[1.68, 1.68, 7.28], [10.09, 0.0, 7.26], [3.38, 3.37, 9.65], [1.69, 1.69, 9.65], [1.68, 1.68, 12.02], [0.0, 3.37, 12.02], [0.0, 0.0, 14.4], [1.68, 1.68, 14.4], [1.68, 1.68, 16.78], [3.37, 0.0, 16.78], [0.0, 0.0, 19.16], [1.68, 1.68, 19.16], [1.64, 1.62, 21.5], [0.01, 0.03, 21.43], [9.7, 9.85, 25.13], [1.89, 0.04, 25.84], [1.68, 5.05, 7.28], [10.09, 3.37, 7.26], [3.38, 6.74, 9.65], [1.69, 5.05, 9.65], [1.68, 5.05, 12.02], [0.0, 6.73, 12.02], [0.0, 3.37, 14.4], [1.68, 5.05, 14.4], [1.68, 5.05, 16.78], [3.37, 3.37, 16.78], [0.0, 3.37, 19.16], [1.68, 5.05, 19.16], [1.73, 5.03, 21.57], [0.0, 3.39, 21.65], [0.23, 3.55, 24.27], [1.54, 5.52, 25.03], [1.68, 8.41, 7.28], [10.09, 6.73, 7.26], [3.38, 0.01, 9.65], [1.69, 8.42, 9.65], [1.68, 8.41, 12.02], [0.0, 10.1, 12.02], [0.0, 6.73, 14.4], [1.68, 8.41, 14.4], [1.68, 8.41, 16.78], [3.37, 6.73, 16.78], [0.0, 6.73, 19.16], [1.68, 8.41, 19.16], [1.69, 8.49, 21.5], [0.04, 6.7, 21.65], [9.82, 6.85, 23.92], [1.26, 7.92, 25.57], [5.05, 1.68, 7.28], [3.36, 0.0, 7.26], [6.74, 3.37, 9.65], [5.05, 1.69, 9.65], [5.05, 1.68, 12.02], [3.37, 3.37, 12.02], [3.37, 0.0, 14.4], [5.05, 1.68, 14.4], [5.05, 1.68, 16.78], [6.73, 0.0, 16.78], [3.37, 0.0, 19.16], [5.05, 1.68, 19.16], [5.08, 1.61, 21.45], [3.3, 0.03, 21.42], [4.25, 10.02, 25.19], [5.31, 1.53, 23.59], [5.05, 5.05, 7.28], [3.36, 3.37, 7.26], [6.74, 6.74, 9.65], [5.05, 5.05, 9.65], [5.05, 5.05, 12.02], [3.37, 6.73, 12.02], [3.37, 3.37, 14.4], [5.05, 5.05, 14.4], [5.05, 5.05, 16.78], [6.73, 3.37, 16.78], [3.37, 3.37, 19.16], [5.05, 5.05, 19.16], [5.01, 5.09, 21.54], [3.38, 3.35, 21.52], [3.43, 2.61, 23.82], [4.26, 5.22, 25.12], [5.05, 8.41, 7.28], [3.36, 6.73, 7.26], [6.74, 0.01, 9.65], [5.05, 8.42, 9.65], [5.05, 8.41, 12.02], [3.37, 10.1, 12.02], [3.37, 6.73, 14.4], [5.05, 8.41, 14.4], [5.05, 8.41, 16.78], [6.73, 6.73, 16.78], [3.37, 6.73, 19.16], [5.05, 8.41, 19.16], [4.97, 8.43, 21.6], [3.29, 6.73, 21.59], [3.24, 7.12, 24.53], [5.03, 8.4, 23.77], [8.42, 1.68, 7.28], [6.73, 0.0, 7.26], [0.01, 3.37, 9.65], [8.42, 1.69, 9.65], [8.41, 1.68, 12.02], [6.73, 3.37, 12.02], [6.73, 0.0, 14.4], [8.41, 1.68, 14.4], [8.41, 1.68, 16.78], [10.1, 0.0, 16.78], [6.73, 0.0, 19.16], [8.41, 1.68, 19.16], [8.44, 1.7, 21.52], [6.81, 0.02, 21.44], [6.75, 10.01, 23.76], [6.74, 10.02, 25.93], [8.42, 5.05, 7.28], [6.73, 3.37, 7.26], [0.01, 6.74, 9.65], [8.42, 5.05, 9.65], [8.41, 5.05, 12.02], [6.73, 6.73, 12.02], [6.73, 3.37, 14.4], [8.41, 5.05, 14.4], [8.41, 5.05, 16.78], [10.1, 3.37, 16.78], [6.73, 3.37, 19.16], [8.41, 5.05, 19.16], [8.36, 5.0, 21.64], [6.72, 3.41, 21.59], [6.32, 3.4, 24.27], [8.36, 4.97, 24.33], [8.42, 8.41, 7.28], [6.73, 6.73, 7.26], [0.01, 0.01, 9.65], [8.42, 8.42, 9.65], [8.41, 8.41, 12.02], [6.73, 10.1, 12.02], [6.73, 6.73, 14.4], [8.41, 8.41, 14.4], [8.41, 8.41, 16.78], [10.1, 6.73, 16.78], [6.73, 6.73, 19.16], [8.41, 8.41, 19.16], [8.43, 8.46, 21.49], [6.74, 6.69, 21.62], [6.82, 7.01, 24.21], [8.46, 8.56, 23.68], [6.91, 5.06, 40.84], [0.51, 2.56, 40.5], [9.44, 4.95, 40.59], [8.0, 8.13, 40.18], [5.6, 7.02, 39.51], [7.02, 0.5, 39.75], [8.05, 3.06, 39.28], [9.51, 0.41, 38.89], [7.9, 6.01, 38.44], [5.72, 4.16, 38.27], [9.22, 8.16, 37.77], [6.74, 8.84, 37.69], [6.75, 1.6, 37.21], [9.23, 2.28, 37.05], [5.73, 6.3, 36.52], [7.9, 4.37, 36.28], [9.45, 10.01, 35.96], [8.06, 7.4, 35.53], [6.94, 9.89, 35.28], [5.58, 3.35, 35.18], [8.1, 2.04, 34.51], [9.46, 5.59, 34.41], [0.49, 8.08, 34.16], [6.91, 5.47, 33.74], [0.31, 0.99, 33.38], [8.26, 9.18, 33.14], [6.7, 3.08, 32.64], [9.25, 3.77, 32.55], [9.25, 6.66, 31.99], [6.7, 7.35, 31.91], [8.25, 1.22, 31.42], [0.34, 9.47, 31.12], [6.95, 4.94, 30.84], [0.47, 2.35, 30.39], [9.49, 4.85, 30.17], [8.12, 8.41, 30.04], [5.61, 7.06, 29.37], [6.94, 0.51, 29.26], [8.11, 3.03, 28.95], [9.44, 0.5, 28.5], [7.93, 6.07, 28.33], [5.85, 4.1, 28.13], [9.21, 8.21, 27.53], [6.72, 8.77, 27.41], [6.81, 1.57, 26.94], [9.31, 2.25, 26.61], [5.21, 6.01, 26.7], [8.21, 4.52, 26.34], [1.86, 5.06, 40.84], [5.56, 2.56, 40.5], [4.39, 4.95, 40.59], [2.95, 8.13, 40.18], [0.55, 7.02, 39.51], [1.97, 0.5, 39.75], [3.0, 3.06, 39.28], [4.46, 0.41, 38.89], [2.86, 6.01, 38.44], [0.67, 4.16, 38.27], [4.18, 8.16, 37.77], [1.7, 8.84, 37.69], [1.7, 1.6, 37.21], [4.19, 2.28, 37.05], [0.68, 6.3, 36.52], [2.85, 4.37, 36.28], [4.4, 10.01, 35.96], [3.01, 7.4, 35.53], [1.9, 9.89, 35.28], [0.53, 3.35, 35.18], [3.06, 2.04, 34.51], [4.42, 5.59, 34.41], [5.54, 8.08, 34.16], [1.86, 5.47, 33.74], [5.36, 0.99, 33.38], [3.22, 9.18, 33.14], [1.65, 3.08, 32.64], [4.2, 3.77, 32.55], [4.2, 6.66, 31.99], [1.65, 7.35, 31.91], [3.19, 1.24, 31.37], [5.37, 9.46, 31.17], [1.9, 4.94, 30.84], [5.53, 2.33, 30.38], [4.45, 4.81, 30.19], [3.08, 8.48, 30.08], [0.59, 7.13, 29.39], [1.88, 0.56, 29.18], [2.99, 3.05, 28.97], [4.38, 0.52, 28.5], [2.91, 6.01, 28.37], [0.62, 4.18, 28.01], [4.17, 8.21, 27.51], [1.71, 8.86, 27.28], [1.8, 1.68, 26.81], [4.34, 2.41, 26.7], [0.7, 6.39, 26.6], [2.71, 4.42, 26.21]], "largest_force_eV_per_A": 0.038}, "notes_on_the_results": {"warnings": ["The joined cell has rearranged, moving an atom of H in NaH by 3.2 Å, and another search could end elsewhere.", "The crystals have begun to react or mix, and the values include that. These atoms have lost at least half of their shortest bonds to their own crystal, and are bonded to the other: 1 H of NaH (from Na to Ti)."]}, "run_times": ["structure search with the learned potential PET-MAD and D3 (240 atoms): 319 s on 16 vCPUs (Intel Xeon).", "r²SCAN+rVV10 potentials and edges of a bulk crystal in our DFT code (2 atoms): 5 s on 16 vCPUs (AMD EPYC).", "HSE06 band edges of a bulk crystal in our DFT code (2 atoms): 4 s on 16 vCPUs (AMD EPYC).", "r²SCAN+rVV10 relaxation of a slab in our DFT code, 5 runs (96 to 240 atoms): 32 to 1,020 s each on 16 vCPUs (AMD EPYC).", "r²SCAN+rVV10 single point of a slab in our DFT code, 2 runs (240 atoms): 233 to 290 s each on 60 vCPUs (AMD EPYC).", "r²SCAN+rVV10 single point of a slab in our DFT code, 3 runs (96 to 144 atoms): 107 to 200 s each on 16 vCPUs (AMD EPYC, Intel Xeon)."]}